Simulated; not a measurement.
{"title": "Ordered monolayers of R–PO(OH)₂ (R = octadecyl) on bare CoSi₂(111), ending in a Si–Co–Si trilayer", "method": "Plane-wave PAW DFT in VASP 6.6.1, at 0 K with no vibrations. rev-vdW-DF2 relaxed the structures, and r²SCAN+rVV10, optB88-vdW and BEEF-vdW are single points on those. The three vdW-DFs use VASP's recommended PAW datasets at 500 eV, and r²SCAN+rVV10 harder ones at 600 eV. The single points have real-space projectors, a dipole correction and on a metal a finer mesh of k-points than the relaxations. Smearing is Gaussian, of 0.15 eV on a metal and otherwise 0.03, and energies are extrapolated to none. At each density, rigid molecules with extended chains were packed from random starts, the learned potential PET-MAD-S with D3 relaxed and varied the best of those, and DFT relaxed the lowest few. The free molecule is the lowest of up to four conformers, with its chain extended. A second search on the potential began from the lowest arrangements of the heads and their protons that it had found with ethyl tails.", "known_errors": "This kind of calculation missed our marks against measured monolayers, each of which was compared at its measured density, or else at the one with the lowest energy per molecule. For 33 layers the change of work function was off by 0.5 to 0.6 eV (69 to 87%, by the functional), mostly too negative, which is about as poor as guessing one value. Only 8 of those were measured from a clean face, and there rev-vdW-DF2 was off by 0.4 eV (56%). The tilts of 22 were off by 23° (109%), mostly too large. The thicknesses of 13 were off by 18%, and the densities of 18 by 19%, both mostly too small. The energies are unchecked. A second, harder search of 55 random layers found a packing over 0.1 eV lower for 3 of them, by up to 0.3 eV (16%). It moved their changes of work function, which depend strongly on the packing, by about 0.14 eV (12%) on average, and by up to 1.6 eV. Finer k-points moved 16 layers' energies by at most 0.02 eV (0.3% on average). The layer is a perfect crystal with at most three molecules in its cell, on a flat face. So small a cell can space the heads unevenly, which overstates a layer's crowding. A real layer has disordered chains, domains and pinholes, and may rebuild the face, as thiolates do on Cu, Ag and Au by binding adatoms. The search started from the stated form of the head, with acidic protons free to move, so another form may be lower. No barrier to forming the layer, or to its falling apart, was calculated. The energies leave out the entropy that a gas loses on binding, and any solvent, so they don't by themselves say which density forms. ", "face": {"name": "bare CoSi₂(111), ending in a Si–Co–Si trilayer", "made": "The slab was cut from the bulk crystal, with 3 Si–Co–Si trilayers. The lowest is held at the bulk's places. It keeps the lattice constants of r²SCAN+rVV10, and was relaxed again in each layer's own cell."}, "molecule": {"formula": "C₁₈H₃₉O₃P", "smiles": "OP(=O)(O)CCCCCCCCCCCCCCCCCC", "R": "octadecyl"}, "equation": "R–PO(OH)₂ → RPO₃H* + ½ H₂", "notation": "* marks what is on the face, and a negative energy is downhill from the clean face and the gas. A tilt is from the face's normal, and the thickness runs from the clean face's highest atom to each molecule's highest, both other than H, and is averaged over the cell's molecules. The change of work function is that of the vacuum level over the face, against that under the slab.", "layers": [{"molecules_per_nm²": 4.1, "area_per_molecule_Å²": 24.4, "molecules_in_the_cell": 2, "k_points": "6×6", "energy_of_the_equation_per_molecule_eV": {"rev-vdW-DF2": -3.48, "r²SCAN+rVV10": -3.86, "optB88-vdW": -4.01, "BEEF-vdW": -2.88}, "energy_per_area_in_rev-vdW-DF2_eV_per_nm²": -14.3, "change_of_work_function_eV": {"rev-vdW-DF2": -3.08, "r²SCAN+rVV10": -3.31, "optB88-vdW": -3.08, "BEEF-vdW": -3.07}, "work_function_of_the_clean_slab_eV": {"rev-vdW-DF2": 5.32, "r²SCAN+rVV10": 5.34, "optB88-vdW": 5.32, "BEEF-vdW": 5.37}, "tilt_of_each_tail_degrees": [44, 44], "thickness_Å": 19.3, "gauche_bonds_within_the_cell's_tails": 0, "each_molecule's_bonds_to_the_face_Å": ["O–Si 1.84", "O–Si 1.82, O–Si 1.88, O–Si 1.92"], "packings_relaxed_with_the_potential": 240, "DFT's_other_packings_above_it_eV_per_molecule": [0.08, 0.24], "doubts": ["Some of these results are doubtful; see the notes after them."], "notes_on_the_results": {"doubts": ["A proton has passed between the cell's heads, which hold 0 and 2 acidic H, so the equation gives only their average form.", "One of the face's Co has moved by 1.1 Å under the layer, and the values include that change of the face."]}}, {"molecules_per_nm²": 3.28, "area_per_molecule_Å²": 30.5, "molecules_in_the_cell": 2, "k_points": "5×7", "energy_of_the_equation_per_molecule_eV": {"rev-vdW-DF2": -3.32, "r²SCAN+rVV10": -3.52, "BEEF-vdW": -2.82}, "energy_per_area_in_rev-vdW-DF2_eV_per_nm²": -10.9, "change_of_work_function_eV": {"rev-vdW-DF2": -1.2, "r²SCAN+rVV10": -1.33, "BEEF-vdW": -1.18}, "work_function_of_the_clean_slab_eV": {"rev-vdW-DF2": 5.32, "r²SCAN+rVV10": 5.34, "BEEF-vdW": 5.37}, "tilt_of_each_tail_degrees": [55, 54], "thickness_Å": 16.5, "gauche_bonds_within_the_cell's_tails": 0, "each_molecule's_bonds_to_the_face_Å": ["O–Si 1.72", "O–Si 1.76, O–Si 1.76"], "packings_relaxed_with_the_potential": 236, "DFT's_other_packings_above_it_eV_per_molecule": [0.12, 0.28, 0.42], "notes_on_the_results": {"doubts": ["optB88-vdW gave no energy, since one of its runs didn't converge or stopped."]}}], "between_the_densities": {"molecules_per_nm²_with_the_lowest_energy_per_molecule": {"rev-vdW-DF2": 4.1, "r²SCAN+rVV10": 4.1, "BEEF-vdW": 4.1}, "one_density_is_within_0.05_eV_of_the_lowest_in_every_method": true, "energy_of_each_added_molecule_eV": {"from 3.28 to 4.10 per nm²": {"rev-vdW-DF2": -4.1, "r²SCAN+rVV10": -5.2, "BEEF-vdW": -3.1}}, "note": "An added molecule's energy is a small difference between two layers, which magnifies their errors several times."}, "structure_of_one_layer": {"molecules_per_nm²": 4.1, "cell_Å": [[-7.506, 0.0, 0.0], [0.0, -6.5, 0.0], [0.0, 0.0, 54.0]], "atoms_Å": ["Si -1.88 -3.25 1.00 held", "Co -1.88 -1.08 1.77 held", "Si -3.75 -2.17 2.53 held", "Si -5.64 -1.08 4.03", "Co -7.51 -2.17 4.91", "Si -7.50 -0.01 5.45", "Si -3.00 -1.73 7.12", "Co -4.84 -2.81 7.60", "Si -4.86 -0.64 8.48", "Si -5.63 -3.25 1.00 held", "Co -5.63 -1.08 1.77 held", "Si 0.00 -2.17 2.53 held", "Si -1.88 -1.08 4.02", "Co -3.78 -2.16 4.92", "Si -3.75 0.01 5.46", "Si -6.72 -1.72 7.14", "Co -1.09 -2.79 7.37", "Si -1.09 -0.69 8.40", "Si 0.00 0.00 1.00 held", "Co 0.00 -4.33 1.77 held", "Si -1.88 -5.42 2.53 held", "Si -3.77 -4.34 4.03", "Co -5.64 -5.42 4.96", "Si -5.62 -3.25 5.46", "Si -1.12 -4.97 7.11", "Co -2.96 0.45 7.60", "Si -2.91 -3.85 8.38", "Si -3.75 0.00 1.00 held", "Co -3.75 -4.33 1.77 held", "Si -5.63 -5.42 2.53 held", "Si -7.50 -4.34 4.02", "Co -1.89 -5.44 4.92", "Si -1.88 -3.25 5.35", "Si -4.87 -4.99 7.19", "Co -6.74 0.45 7.59", "Si -6.78 -3.85 8.42", "O -4.94 -0.67 10.32", "P -4.36 0.09 11.51", "O -4.50 1.66 11.44", "O -2.86 -0.25 11.80", "C -5.25 -0.36 13.00", "C -5.02 -1.81 13.48", "C -5.69 -2.07 14.84", "C -5.44 -3.47 15.41", "C -6.14 -3.70 16.75", "C -5.95 -5.11 17.32", "C -6.70 -5.35 18.63", "C -6.57 -6.79 19.16", "C -7.31 -7.03 20.47", "C -7.21 -8.46 20.99", "C -7.93 -8.70 22.31", "C -7.82 -10.13 22.84", "C -8.54 -10.35 24.17", "C -8.41 -11.78 24.71", "C -9.14 -11.99 26.04", "C -9.02 -13.41 26.58", "C -9.77 -13.63 27.90", "C -9.63 -15.05 28.44", "H -2.24 -0.61 11.06", "H -4.93 0.35 13.78", "H -6.32 -0.17 12.81", "H -5.39 -2.52 12.72", "H -3.94 -1.99 13.58", "H -5.33 -1.31 15.56", "H -6.79 -1.90 14.75", "H -5.79 -4.22 14.68", "H -4.35 -3.62 15.52", "H -5.78 -2.96 17.49", "H -7.22 -3.51 16.64", "H -6.29 -5.85 16.57", "H -4.87 -5.31 17.47", "H -7.77 -5.11 18.49", "H -6.32 -4.65 19.40", "H -5.50 -7.04 19.29", "H -6.95 -7.49 18.39", "H -8.38 -6.77 20.34", "H -6.93 -6.33 21.24", "H -7.61 -9.16 20.22", "H -6.14 -8.73 21.11", "H -7.54 -7.99 23.07", "H -9.01 -8.44 22.19", "H -6.74 -10.38 22.96", "H -8.21 -10.83 22.08", "H -9.61 -10.10 24.05", "H -8.14 -9.64 24.92", "H -8.81 -12.49 23.96", "H -7.34 -12.03 24.83", "H -8.75 -11.28 26.79", "H -10.21 -11.74 25.91", "H -7.95 -13.66 26.73", "H -9.40 -14.13 25.83", "H -9.39 -12.91 28.65", "H -10.83 -13.39 27.75", "H -10.01 -15.79 27.72", "H -8.58 -15.30 28.65", "H -10.20 -15.18 29.38", "O -1.16 -1.32 10.21", "P -1.10 -2.86 10.58", "O 0.21 -3.58 10.15", "O -2.43 -3.61 10.19", "C -1.09 -2.92 12.37", "C -0.80 -4.33 12.90", "C -1.54 -4.60 14.21", "C -1.32 -6.01 14.76", "C -2.16 -6.28 16.01", "C -2.02 -7.72 16.52", "C -2.79 -7.97 17.81", "C -2.65 -9.40 18.33", "C -3.37 -9.63 19.66", "C -3.23 -11.05 20.19", "C -3.94 -11.28 21.52", "C -3.82 -12.71 22.04", "C -4.54 -12.93 23.36", "C -4.43 -14.36 23.89", "C -5.17 -14.57 25.21", "C -5.06 -15.99 25.77", "C -5.81 -16.18 27.09", "C -5.67 -17.60 27.66", "H -3.75 -4.34 10.98", "H -0.35 -2.18 12.73", "H -2.08 -2.57 12.70", "H -1.11 -5.09 12.16", "H 0.29 -4.46 13.03", "H -1.26 -3.85 14.97", "H -2.63 -4.46 14.02", "H -1.58 -6.74 13.97", "H -0.25 -6.15 14.99", "H -1.87 -5.58 16.81", "H -3.22 -6.07 15.79", "H -2.37 -8.42 15.73", "H -0.95 -7.95 16.68", "H -3.86 -7.73 17.66", "H -2.43 -7.26 18.59", "H -1.57 -9.64 18.45", "H -3.04 -10.10 17.57", "H -4.45 -9.39 19.54", "H -2.98 -8.92 20.41", "H -3.62 -11.77 19.43", "H -2.15 -11.30 20.30", "H -3.54 -10.58 22.27", "H -5.01 -11.03 21.40", "H -2.75 -12.97 22.16", "H -4.22 -13.41 21.28", "H -5.61 -12.67 23.24", "H -4.14 -12.23 24.12", "H -4.82 -15.07 23.13", "H -3.36 -14.62 24.02", "H -4.79 -13.85 25.96", "H -6.24 -14.32 25.07", "H -3.99 -16.24 25.91", "H -5.44 -16.71 25.02", "H -5.44 -15.45 27.83", "H -6.88 -15.95 26.93", "H -6.03 -18.35 26.93", "H -4.62 -17.83 27.88", "H -6.25 -17.72 28.58"]}, "run_times": ["rev-vdW-DF2 relaxation of a molecule in VASP, with the learned potential PET-MAD-S choosing the steps, 3 runs (61 atoms): 573 to 789 s each on 32 vCPUs (AMD EPYC).", "single points of a molecule in VASP, in rev-vdW-DF2, optB88-vdW, BEEF-vdW (61 atoms): 480 s on 32 vCPUs (AMD EPYC).", "single points of a molecule in VASP, in r²SCAN+rVV10 (61 atoms): 666 s on 32 vCPUs (Intel Xeon).", "rev-vdW-DF2 relaxation of a molecule in VASP, with the learned potential PET-MAD-S choosing the steps (2 atoms): 160 s on 8 vCPUs (AMD EPYC).", "single points of a molecule in VASP, in rev-vdW-DF2, optB88-vdW, BEEF-vdW (2 atoms): 206 s on 8 vCPUs (AMD EPYC).", "single points of a molecule in VASP, in r²SCAN+rVV10 (2 atoms): 183 s on 8 vCPUs (AMD EPYC).", "search over packings with the learned potential PET-MAD-S and D3, 12 runs (60 to 165 atoms): 342 to 1,447 s each on 32 vCPUs (AMD EPYC, Intel Xeon).", "rev-vdW-DF2 relaxation in VASP, with the learned potential PET-MAD-S choosing the steps, 8 runs (156 to 165 atoms): 5,131 to 15,735 s each on 32 vCPUs (AMD EPYC, Intel Xeon).", "rev-vdW-DF2 relaxation in VASP, with the learned potential PET-MAD-S choosing the steps, 4 runs (36 to 45 atoms): 2,281 to 5,567 s each on 16 vCPUs (AMD EPYC, Intel Xeon).", "single points in VASP, in rev-vdW-DF2, optB88-vdW, BEEF-vdW, 2 runs (156 to 165 atoms): 4,249 to 7,516 s each on 32 vCPUs (AMD EPYC).", "single points in VASP, in r²SCAN+rVV10, 4 runs (36 to 165 atoms): 6,809 to 21,103 s each on 32 vCPUs (AMD EPYC, Intel Xeon).", "single points in VASP, in rev-vdW-DF2, with spin, 2 runs (156 to 165 atoms): 1,496 to 3,124 s each on 32 vCPUs (AMD EPYC).", "single points in VASP, in rev-vdW-DF2, optB88-vdW, BEEF-vdW, 2 runs (36 to 45 atoms): 3,692 to 12,377 s each on 16 vCPUs (AMD EPYC)."]}